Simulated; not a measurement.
{"material": "Pm-3m TmAu(111) on R-3m Bi₂GeTe₄(0001)", "family": "metals on semiconductors and insulators", "design": {"substrate": "Bi2GeTe4", "film": "TmAu", "fit": 1}, "method": "One abrupt interface between two stoichiometric slabs in vacuum, at 0 K, with the film strained to the substrate. Indices are on the axes of each space group's standard setting. Each crystal was relaxed beforehand in r²SCAN+rVV10 in VASP. The learned potential PET-MAD ranked its faces and endings, and with D3 chose the arrangement, and but for magnetic metals and some other magnets set the film's thinning and inner displacements and each slab's far face, which DFT holds as they are. r²SCAN+rVV10 in our DFT code (PAW, 480 eV, dipole correction) relaxed up to 6 Å on each side of the interface, and the same atoms of each slab alone, for up to three pairs of endings. The values are those of the pair with the highest work of separation less the cost of its two cuts, which is the potential's less what the bare slabs gain in DFT. Band edges are those of the unstrained bulk crystals in HSE06, plus any spin–orbit shift, lined up by the atoms' potentials in each slab's middle, and followed to the interface along any field there. The spin–orbit shifts of Bi₂GeTe₄ are HSE06's own, on that build. They're how far the whole zone's edges move, against the mean potential, when the coupling is turned on.", "check_against_measurements": {"summary": "The barriers were compared with published measurements on 249 pairs, whatever face was measured and with a pair's two barriers related by its measured gap, and were 0.45 eV off for electrons and 0.53 for holes (root mean square), with the largest misses on wide gaps. Their differences between two substrates under one metal beat predicting none, though for electrons only narrowly without the gaps of over 5 eV, but those between two metals on one substrate didn't: they were 0.44 eV off against 0.38, though 70% of those measured at 0.2 eV or more had the right sign. The works were compared with those of 62 pairs, mostly from liquid drops on ceramics or glass and then raised by 28% (the median by which the solid metals' calculated surface energies exceed their liquids' measured surface tensions), and were 0.76 J/m² too high on average, most of all on nitrides, SiC and diamond, and their differences were worse than predicting none (1.04 against 0.54 J/m²). The dipole is unchecked. Where two metals' barriers were calculated to differ by 0.65 eV or more, the measured difference was typically a third of that, so a ranking of metals is the calculation's, and may not hold in real contacts. The 25 electron barriers that were calculated at 0.6 eV or less, with 1.5 eV or more for holes, were 0.5 eV too low on average. About a fifth of the library was added after this comparison: most of its magnets, ordered alloys and semimetals, every crystal of over 24 atoms, and those with Pr, Nd or a noble gas. Eleven electron barriers with those metals, seven of them Cr's, were then 0.77 eV off, or 0.43 without Cr on BN, which was 2.2 eV too low. Three more were stopped unfinished.", "properties": {"electron barrier": {"bar": "missed, with an error in a change of substrate of 0.63 eV, against a bar of 0.40 and 1.31 for predicting no change", "least_change_taken_as_resolved": "0.65 eV"}, "hole barrier": {"bar": "missed, with an error in a change of substrate of 0.80 eV, against a bar of 0.40 and 1.71 for predicting no change", "least_change_taken_as_resolved": "0.8 eV"}}, "failed": {"a barrier's change between two metals on one substrate": "an error of 0.44 eV, against a bar of 0.40 and 0.38 for predicting no change", "work of separation": "an error in a change of 1.04 J/m², against a bar of 0.45 and 0.54 for predicting no change"}}, "known_limit": "Against measurements of liquid metals on crystals with a gap, this method's works of separation did worse than predicting no change. They are those of ideal, clean faces, and can be many times the measured ones, above all on diamond, SiC and nitrides. Where our DFT code holds a lanthanide's 4f shell in the core, it uses pslibrary's PAW files with an added f projector. That projector was set by agreement with VASP, so a repeat in VASP isn't wholly independent. Our DFT code often warns that a k-mesh, which is shifted off Γ, lacks the crystal's symmetry. For 107 bulk crystals with that warning, the HSE06 gaps were within 0.1 eV of VASP's. Its effect on the slabs is untested.", "warnings": ["The 4f electrons of Tm are held in the core, as for a trivalent atom, by pslibrary's PAW files with an added f projector that was set by agreement with VASP.", "Nothing tests how far the two crystals would react in time, or whether this interface could be grown. Other faces, endings or oxygen contents can give very different values."], "caution": "Some of these results are doubtful; see the notes after them.", "substrate": {"formula": "Bi2GeTe4", "space_group": "R-3m", "lattice_lengths_A": [4.333, 4.333, 42.277], "face": "(0001)", "cells_in_the_ending": 1, "outer_planes_before_relaxing": "Te, Bi at 1.7 Å", "on_the_relaxed_bare_face": "each element's outermost atom lies at a depth of 0.0 Å for Te, 1.7 Å for Bi and 5.5 Å for Ge", "hse06_gap_eV": 0.11, "r2scan_rvv10_gap_without_spin_orbit_coupling_eV": 0.88, "spin_orbit_coupling_included": true, "bare_ionisation_energy_eV": 5.15, "bare_electron_affinity_eV": 5.04}, "film": {"formula": "TmAu", "space_group": "Pm-3m", "lattice_lengths_A": [3.51, 3.51, 3.51], "face": "(111)", "cells_in_the_ending": 1, "outer_planes_before_relaxing": "Tm, Au at 1.0 Å, Tm at 2.0 Å", "on_the_relaxed_bare_face": "each element's outermost atom lies at a depth of 0.0 Å for Tm and 0.8 Å for Au", "note": "The lattice lengths are the unstrained crystal's, and the bare levels the strained film's.", "bare_work_function_eV": 2.74}, "fit": "3 cells of TmAu(111) on 4 of Bi₂GeTe₄(0001), with [11-2] along [1-210], in 65.0 Å² and 92 atoms; the film is strained by +0.8% and +0.8% in the plane and −0.5% along its normal", "values": {"electron_barrier_eV": null, "hole_barrier_eV": null, "work_of_separation_J_per_m2": 2.1, "shortest_distance_across_A": 2.99, "interface_dipole_eV": null}, "standard_errors": {"electron_barrier_eV": null, "hole_barrier_eV": null, "interface_dipole_eV": null}, "definitions": {"electron_barrier_eV": "The substrate's conduction edge less the Fermi level.", "hole_barrier_eV": "The Fermi level less the substrate's valence edge.", "work_of_separation_J_per_m2": "The energy to part the interface into two relaxed slabs, with the film still strained.", "shortest_distance_across_A": "The shortest distance between an atom of the substrate and one of the film.", "interface_dipole_eV": "How far joining raises the film's levels against the substrate's, from where a common vacuum level puts them.", "standard_errors": "Rough allowances for tied endings, a field in a slab, charge in r²SCAN's bands or a semimetal's gap on the k-mesh. They aren't statistical, and leave out the method's own error."}, "search": ["the learned potential PET-MAD, with D3's dispersion, relaxed 32 placings of 2 pairs of endings, and has a work of separation of 2.19 J/m² for this one", "Bi₂GeTe₄ ends, before relaxing and in one cell of its face, in Te, Bi at 1.7 Å", "TmAu ends, before relaxing and in one cell of its face, in Tm, Au at 1.0 Å, Tm at 2.0 Å", "the potential has no spin, and was given Y in place of Tm"], "other_endings": null, "bonding": "shortest distance across 2.99 Å (Tm–Te, the film's atom first); contacts within 1.17 times their covalent radii and 0.7 Å of both atoms' shortest: Tm–Te 23.1 per nm² at 2.99–3.17 Å, Tm–Bi 1.5 per nm² at 3.36 Å", "structure": {"cell_A": [[8.665, 0.0, 0.0], [-4.333, 7.504, 0.0], [0.0, 0.0, 53.76]], "symbols": "Te Bi Te Ge Te Bi Te Te Bi Te Ge Te Bi Te Te Bi Te Ge Te Bi Te Te Bi Te Ge Te Bi Te Te Bi Te Ge Te Bi Te Te Bi Te Ge Te Bi Te Te Bi Te Ge Te Bi Te Te Bi Te Ge Te Bi Te Au Tm Au Tm Au Tm Au Tm Au Tm Au Tm Au Tm Au Tm Au Tm Au Tm Au Tm Au Tm Au Tm Au Tm Au Tm Au Tm Au Tm Au Tm", "substrate_atoms": 56, "positions_from_the_learned_potential_A": [[2.17, 1.25, 7.38], [-2.16, 3.75, 9.13], [0.0, 2.5, 11.24], [2.17, 1.25, 12.87], [-2.17, 3.75, 14.52], [0.0, 2.5, 16.61], [2.17, 1.25, 18.36], [2.17, 3.75, 21.48], [-0.0, 2.5, 23.22], [2.17, 1.25, 25.32], [0.0, 0.0, 26.96], [-0.08, 2.57, 28.57], [3.04, 2.53, 31.23], [-0.07, 0.96, 34.35], [0.0, 5.0, 7.38], [0.01, 0.0, 9.13], [-2.16, 6.26, 11.24], [-0.0, 5.0, 12.87], [-4.33, 7.5, 14.52], [-2.17, 6.25, 16.61], [0.0, 5.0, 18.36], [-0.0, 7.5, 21.48], [-2.17, 6.25, 23.22], [-0.0, 5.0, 25.32], [-2.17, 3.75, 26.96], [-2.2, 6.29, 28.6], [0.77, 4.59, 30.68], [-1.78, 3.66, 32.46], [6.5, 1.25, 7.38], [2.17, 3.75, 9.13], [4.33, 2.5, 11.24], [6.5, 1.25, 12.87], [2.17, 3.75, 14.52], [4.33, 2.5, 16.61], [6.5, 1.25, 18.36], [6.5, 3.75, 21.48], [4.33, 2.5, 23.22], [6.5, 1.25, 25.32], [4.33, -0.0, 26.96], [4.28, 2.47, 28.53], [7.09, 0.91, 30.59], [0.02, 7.0, 33.98], [4.34, 5.0, 7.38], [4.34, 0.0, 9.13], [2.17, 6.26, 11.24], [4.33, 5.0, 12.87], [-0.0, 7.5, 14.52], [2.17, 6.25, 16.61], [4.33, 5.0, 18.36], [4.33, 7.5, 21.48], [2.17, 6.25, 23.22], [4.33, 5.0, 25.32], [2.17, 3.75, 26.96], [2.23, 6.23, 28.59], [-3.03, 7.46, 31.22], [3.35, 4.11, 34.16], [3.83, 4.3, 46.38], [2.39, 6.8, 45.75], [-3.39, 6.8, 44.48], [3.83, 4.3, 43.54], [2.39, 6.8, 42.74], [-3.39, 6.8, 41.45], [3.86, 4.36, 40.35], [2.24, 6.79, 39.41], [-3.31, 6.7, 38.6], [3.88, 4.53, 37.24], [2.08, 6.85, 36.53], [-2.83, 5.87, 34.16], [-0.51, 6.8, 46.38], [2.39, 1.8, 45.75], [5.27, 1.79, 44.48], [-0.5, 6.8, 43.54], [2.39, 1.8, 42.74], [5.28, 1.79, 41.45], [-0.58, 6.81, 40.34], [2.46, 1.9, 39.41], [5.32, 1.88, 37.97], [-0.71, 6.88, 37.17], [2.49, 2.1, 36.54], [5.65, 2.08, 34.86], [-0.51, 1.8, 46.38], [-1.95, 4.3, 45.75], [0.94, 4.3, 44.48], [-0.5, 1.8, 43.54], [-1.94, 4.3, 42.74], [0.95, 4.3, 41.45], [-0.47, 1.74, 40.43], [-1.86, 4.19, 39.44], [0.85, 4.3, 37.93], [-0.36, 1.55, 37.36], [-1.91, 4.21, 36.54], [0.4, 4.04, 34.79]], "relaxed_positions_A": [[2.17, 1.25, 7.38], [-2.16, 3.75, 9.13], [0.0, 2.5, 11.24], [2.17, 1.25, 12.87], [-2.17, 3.75, 14.52], [0.0, 2.5, 16.61], [2.17, 1.25, 18.36], [2.17, 3.75, 21.48], [0.0, 2.5, 23.22], [2.17, 1.25, 25.32], [0.0, 0.0, 26.96], [-0.11, 2.58, 28.64], [3.07, 2.48, 31.23], [-0.05, 0.98, 34.38], [0.0, 5.0, 7.38], [0.01, 0.0, 9.13], [-2.16, 6.26, 11.24], [0.0, 5.0, 12.87], [-4.33, 7.5, 14.52], [-2.17, 6.25, 16.61], [0.0, 5.0, 18.36], [0.0, 7.5, 21.48], [-2.17, 6.25, 23.22], [0.0, 5.0, 25.32], [-2.17, 3.75, 26.96], [-2.19, 6.31, 28.62], [0.84, 4.61, 30.71], [-1.71, 3.71, 32.57], [6.5, 1.25, 7.38], [2.17, 3.75, 9.13], [4.33, 2.5, 11.24], [6.5, 1.25, 12.87], [2.17, 3.75, 14.52], [4.33, 2.5, 16.61], [6.5, 1.25, 18.36], [6.5, 3.75, 21.48], [4.33, 2.5, 23.22], [6.5, 1.25, 25.32], [4.33, 0.0, 26.96], [4.27, 2.47, 28.53], [7.08, 0.8, 30.68], [0.01, 7.0, 34.03], [4.34, 5.0, 7.38], [4.34, 0.0, 9.13], [2.17, 6.26, 11.24], [4.33, 5.0, 12.87], [0.0, 7.5, 14.52], [2.17, 6.25, 16.61], [4.33, 5.0, 18.36], [4.33, 7.5, 21.48], [2.17, 6.25, 23.22], [4.33, 5.0, 25.32], [2.17, 3.75, 26.96], [2.23, 6.27, 28.62], [-3.02, 7.4, 31.28], [3.38, 4.05, 34.16], [3.85, 4.27, 46.09], [2.41, 6.77, 45.46], [-3.37, 6.77, 44.19], [3.86, 4.27, 43.25], [2.42, 6.77, 42.45], [-3.36, 6.77, 41.17], [3.88, 4.3, 40.19], [2.34, 6.77, 39.32], [-3.28, 6.64, 38.32], [3.82, 4.44, 37.2], [2.18, 6.88, 36.55], [-2.83, 5.9, 34.28], [-0.48, 6.77, 46.09], [2.41, 1.77, 45.46], [5.3, 1.77, 44.19], [-0.47, 6.77, 43.25], [2.42, 1.77, 42.45], [5.31, 1.77, 41.17], [-0.5, 6.79, 40.14], [2.48, 1.84, 39.33], [5.31, 1.9, 37.93], [-0.59, 6.88, 37.13], [2.46, 2.04, 36.55], [5.69, 2.07, 34.92], [-0.48, 1.77, 46.09], [-1.92, 4.27, 45.46], [0.97, 4.27, 44.19], [-0.47, 1.77, 43.25], [-1.91, 4.27, 42.45], [0.97, 4.27, 41.17], [-0.45, 1.74, 40.28], [-1.87, 4.21, 39.31], [0.82, 4.33, 37.92], [-0.35, 1.59, 37.35], [-1.92, 4.25, 36.5], [0.44, 4.05, 34.87]], "largest_force_eV_per_A": 0.063}, "notes_on_the_results": {"warnings": ["Spin–orbit coupling may close or invert Bi₂GeTe₄'s gap, so its edges may be out by a few tenths of an eV.", "The joined cell has rearranged, moving an atom of Bi in Bi₂GeTe₄ by 2.8 Å and an atom of Tm in TmAu by 1.3 Å, and another search could end elsewhere.", "The crystals have begun to react or mix, and the values include that. These atoms have lost at least half of their shortest bonds to their own crystal, and are bonded to the other: 3 Te of Bi₂GeTe₄ (from Bi to Tm), 1 Bi of Bi₂GeTe₄ (from Te to Tm) and 1 Tm of TmAu (from Au to Te).", "The comparison with measurements had no search of the whole zone, and took every spin–orbit shift from r²SCAN, so it doesn't test how the edges of Bi₂GeTe₄ are found here."], "why_null": "Values of electron_barrier_eV, hole_barrier_eV, interface_dipole_eV and other_endings that aren't known to be sound are left out."}, "run_times": ["structure search with the learned potential PET-MAD and D3 (92 atoms): 271 s on 16 vCPUs (AMD EPYC).", "r²SCAN+rVV10 potentials and edges of a bulk crystal in our DFT code (7 atoms): 7 s on 16 vCPUs (AMD EPYC).", "HSE06 band edges of a bulk crystal in our DFT code (7 atoms): 14 s on 16 vCPUs (AMD EPYC).", "r²SCAN+rVV10 relaxation of a slab in our DFT code, 5 runs (36 to 92 atoms): 59 to 349 s each on 16 vCPUs (Intel Xeon).", "r²SCAN+rVV10 single point of a slab in our DFT code, 5 runs (36 to 92 atoms): 28 to 641 s each on 16 vCPUs (AMD EPYC, Intel Xeon).", "HSE06 band edges of Bi₂GeTe₄, at listed points and over the zone, in our DFT code (7 atoms): 21 s on 16 vCPUs (Intel Xeon).", "HSE06 band edges of Bi₂GeTe₄ over the zone, without and with spin–orbit coupling, each started from r²SCAN, in our DFT code (7 atoms): 93 s on 16 vCPUs (Intel Xeon)."]}